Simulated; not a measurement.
{"title": "Diffusion of Ru through hexagonal NbN, as an interstitial", "series": ["Guests in hexagonal NbN, between the sites", "Ru in conducting nitrides, between the sites"], "method": "Plane-wave PAW DFT in our DFT code, in a neutral periodic cell of the ideal crystal, of fixed size, at 0 K, with no zero-point energy or spin–orbit coupling. The learned potential PET-OMat-S 1.0 proposed starting structures, and gives none of the values. r²SCAN relaxed them with quicker settings: a 2×2×2 k-mesh, a smearing of 0.2 eV, coarser grids, larger cores for a host's late metals, and plane waves that fade out around 390 eV. r²SCAN's energies are single points at those structures, on a 6×6×6 mesh (interpolated from a coarser one) with that cutoff at 510 eV and a search for lower electronic and magnetic states, and are extrapolated from a smearing of 0.1 eV to none. PBEsol, RPBE and optB86b-vdW gave single points on the coarse mesh, with spin only where r²SCAN has moments and with those structures stretched to each one's own lattice, and take r²SCAN's correction for the mesh. HSE06 did likewise at r²SCAN's lattice, for r²SCAN's lowest form and highest saddle alone, though a hybrid on so coarse a mesh is unreliable in a conductor.", "search": "The potential found 11 forms and tried 83 paths between them. r²SCAN then made 21 relaxations, screened the saddles that could matter by single points, and made 15 climbing-image elastic bands, from bent starts. No saddle's vibrations were calculated. The search lets the guest push out a host atom that stays near, but adds no other defect to the ideal crystal. This is diffusion through the perfect lattice, while in a real film grain boundaries are often much faster.", "definitions": "The migration barrier is the highest saddle of the lowest path found on which the guest can travel without end, over the defect's lowest form. The highest saddle over the guest's own element is the solution energy plus the barrier. The guest comes from hexagonal close-packed Ru. A relaxation volume is by how much the defect would swell the crystal at a fixed shape (which the bulk modulus also assumes), and directions are on the conventional cell's three axes.", "known_errors": "Interstitials' barriers in compounds haven't been checked against measurements. In tests, a final mesh 1.6 times as dense moved 9 barriers by 0.01 eV on average (0.4% of their size, and 0.03 eV at most), and 21 vacancies' formation energies by 0.03 eV on average (1.4% of their size, and 0.13 eV at most). Cells of twice the size moved 14 barriers by 0.09 eV on average (3.0% of their size, and 0.39 eV at most), and 12 vacancies' formation energies by 0.07 eV on average (2.3% of their size, and 0.29 eV at most). VASP in our DFT code's place moved 7 barriers by 0.01 eV on average (0.3% of their size, and 0.02 eV at most), and 4 vacancies' formation energies by 0.01 eV on average (0.3% of their size, and 0.02 eV at most). The search can miss a lower path or form. Of 53 routes that a test searched again, twice as hard and with other potentials, 4 ended with a saddle or a resting form over 0.1 eV lower, and 2 with one that much higher, by up to 23% of the barrier. ", "host": {"name": "hexagonal NbN", "structure": "WC type", "space_group": "P-6m2 (187)", "r²SCAN lattice constants, Å": [2.953, 2.953, 2.876], "r²SCAN bulk modulus, GPa": 332, "supercell": "128 sites, at least 11.5 Å from their images", "formation energy, eV per atom": {"r²SCAN": -1.33, "PBEsol": -1.33, "RPBE": -0.95, "optB86b-vdW": -1.34}, "r²SCAN mean Bader charges, e": {"Nb": 1.59, "N": -1.59}, "r²SCAN chemical potentials, in eV from the pure elements'": {"Nb-rich": {"Nb": 0.0, "N": -2.66}, "N-rich": {"Nb": -2.66, "N": 0.0}}}, "values": {"migration barrier, eV": {"r²SCAN": 1.74, "PBEsol": 1.69, "RPBE": 1.51, "optB86b-vdW": 1.6, "HSE06": 2.01}, "solution energy, eV": {"r²SCAN": 10.47, "PBEsol": 10.48, "RPBE": 9.92, "optB86b-vdW": 10.33}, "highest saddle over the guest's own element, eV": {"r²SCAN": 12.22, "PBEsol": 12.18, "RPBE": 11.43, "optB86b-vdW": 11.93}, "directions": "That barrier is for travel within the (0 0 1) plane or any equivalent.", "migration barrier in all three dimensions, eV": {"r²SCAN": 2.4, "PBEsol": 2.38, "RPBE": 2.23, "optB86b-vdW": 2.35}, "agreement": "r²SCAN, PBEsol, RPBE and optB86b-vdW put the migration barrier from 1.51 to 1.74 eV, a spread of 13% of r²SCAN's value."}, "rates": {"about": "Each is log₁₀ of a rate in s⁻¹, as ν exp(−E/kT) with that functional's energy. ν is 4.6 THz, the frequency in a sine-shaped well of the limiting hop's r²SCAN height, length and mass. That leaves out the entropy and the number of equivalent hops, which can add two or more decades, and an error of 0.1 eV is 0.75 decades at 400 °C.", "one interstitial's passages over the highest saddle": {"100 °C": {"r²SCAN": -10.9, "PBEsol": -10.2, "RPBE": -7.7, "optB86b-vdW": -9.0}, "400 °C": {"r²SCAN": -0.4, "PBEsol": -0.0, "RPBE": 1.4, "optB86b-vdW": 0.6}, "800 °C": {"r²SCAN": 4.5, "PBEsol": 4.7, "RPBE": 5.6, "optB86b-vdW": 5.1}}}, "the lowest form, in r²SCAN": {"form": "The guest lies off the sites, 1.46 Å from the nearest.", "guest's nearest atoms' distances, Å": {"N": [1.91, 2.02, 2.12], "Nb": [2.29, 2.29, 2.44, 2.44]}, "guest's Bader charge, e": -0.42, "guest's Bader volume, Å³": 12.9, "guest's moment, μB": 0.0, "relaxation volume, Å³": 22.8, "atoms around the guest (x y z from it, Å)": "N 1.89 0.29 0.00; N -1.94 0.59 0.00; N -0.21 -2.11 0.00; Nb -0.29 1.64 1.57; Nb -0.29 1.64 -1.57; Nb 1.51 -1.19 -1.50; Nb 1.51 -1.19 1.50; Nb -1.71 -1.17 1.46; Nb -1.71 -1.17 -1.46; N -0.20 3.20 0.00; N 1.35 0.61 2.90; N 1.35 0.61 -2.90; N -1.67 0.60 2.91; N -1.67 0.60 -2.91; Nb 2.84 1.42 1.45; Nb 2.84 1.42 -1.45"}, "the highest saddle, in r²SCAN": {"on a hop in which": "an atom of N moves 1.84 Å and the guest moves 1.82 Å", "guest's nearest atoms' distances, Å": {"N": [1.94], "Nb": [2.29, 2.39, 2.42, 2.43, 2.45]}, "guest's Bader charge, e": -0.66, "guest's Bader volume, Å³": 14.6, "guest's moment, μB": 0.0, "relaxation volume, Å³": 24.5, "atoms around the guest (x y z from it, Å)": "N 1.37 -0.61 1.24; Nb 0.13 -1.74 -1.49; Nb -1.48 1.10 1.53; Nb -1.51 1.17 -1.48; Nb -0.02 -1.85 1.59; Nb 1.64 1.09 -1.46; Nb 1.67 1.23 1.53; N -1.42 -2.50 0.04; N 0.10 0.20 -2.91; N -2.92 0.22 0.04; N 1.59 -2.59 -0.09; N 0.00 0.25 3.06; N -1.45 2.77 0.02; N 3.17 0.24 -0.08; N 1.60 2.79 0.03"}, "path": {"about": "Energies here are r²SCAN's with the quicker settings, over form A, which is the lowest with the final ones. These hops can be repeated without end, and each round advances the guest by 2.56 Å along [2 1 0] on average.", "forms": {"A": {"energy, eV": 0.0, "form": "The guest lies off the sites, 1.46 Å from the nearest."}, "B": {"energy, eV": 1.36, "form": "The guest is on a site of N, 0.4 Å from its centre. An atom of N (2.0 Å from the guest) lies off the sites, 1.88 Å from an atom of Nb."}}, "hops": [{"from": "A", "to": "B", "in which": "an atom of N moves 1.84 Å and the guest moves 1.82 Å", "top, eV": 1.65}, {"from": "B", "to": "A", "in which": "an atom of N moves 1.84 Å and the guest moves 1.82 Å", "top, eV": 1.65}, {"from": "A", "to": "A", "in which": "an atom of N moves 0.7 Å", "top, eV": 0.2}]}, "run_times": ["r²SCAN relaxation of the perfect supercell, in our DFT code (128 atoms): 78 s on 16 vCPUs (AMD EPYC).", "r²SCAN single points at the full cutoff, on the fine mesh with a search for lower electronic states, and on the coarse mesh, in our DFT code, 4 runs (128 to 129 atoms): 542 to 2,071 s each on 16 vCPUs (AMD EPYC).", "single points in PBEsol, RPBE, optB86b-vdW, in our DFT code, 2 runs (128 to 129 atoms): 111 to 874 s each on 8 vCPUs (AMD EPYC).", "relaxations of a reference crystal or molecule in each functional, in our DFT code, 8 runs (1 to 2 atoms): 7 to 19 s each on 8 vCPUs (AMD EPYC).", "a search for forms and paths with the learned potential PET-OMat-S 1.0, which only proposes structures (129 atoms): 1,153 s on 8 vCPUs (AMD EPYC).", "a stretch of the search for the lowest path, which is many r²SCAN relaxations and elastic bands, in our DFT code, 5 runs (129 atoms): 856 to 4,660 s each on 16 vCPUs (AMD EPYC).", "single points in HSE06, in our DFT code (129 atoms): 56 s on one H200."]}